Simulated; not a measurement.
{"formula": "Fr2HgF5", "space_group": "P4/mmm", "property": "magnetic ordering temperature, exchange couplings and magnons", "method": {"name": "r²SCAN linear response, with a classical Monte Carlo", "program": "The DFT code and UppASD 6.0.2", "known_error": "Our tests had too few crystals with such spins to give its error."}, "notes": ["The spins are turned slightly, with all the electrons free to relax, and the energy is mapped on E = −Σ J e·e over pairs of unit vectors, so a positive J favours parallel spins.", "The response is on a k-mesh of 64 points, with 172 empty bands and a smearing of 0.05 eV.", "The Curie–Weiss temperature is much rougher than an ordering temperature, and can have the wrong sign where couplings compete.", "An element's sites are numbered as they come in the structure.", "The values leave out spin–orbit coupling.", "The remaining notes are on the crystal's structure and ground state.", "Nearly all the compounds of Fr from which the hull is built are copies of like elements' compounds, so a missing competing phase is likelier than usual.", "r²SCAN can choose the wrong magnetic order, or give one to a crystal that really has none."], "caution": "Some of these results are doubtful; see the notes after them.", "structure": {"cell": {"a": 6.494, "c": 4.689}, "sites": [["Fr", "2e", 0, 0.5, 0.5], ["Hg", "1a", 0, 0, 0], ["F", "1b", 0, 0, 0.5], ["F", "4j", 0.2278, 0.2278, 0]], "relaxed_in": "r²SCAN", "starting_structure": "a guess, made by putting other elements into another crystal's structure, with its cell estimated from like compounds, by learned potentials and a fit to DFT's volumes"}, "values": {"neel_temperature_K": null}, "ground_state": {"method": "r²SCAN", "program": "dft", "energy_above_hull_meV_per_atom": 0, "magnetic_order": "antiferromagnetic"}, "notes_on_the_results": {"notes": ["None of the figures below is given as a value, since its spins lie on molecules or small clusters, whose atoms turn together, and the model takes each atom for a spin of its own.", "In this calculation it is an insulator, with a gap of 0.47 eV. That is judged on a k-mesh, between whose points so narrow a gap may close. Its spins are Hg 0.50 and F2 0.12 μB, with what they induce around them.", "The chief couplings in meV, each with the first atom's number of such neighbours and how their spins lie: Hg–F2 +89.1 (4 at 2.09 Å, parallel); F2–F2 +8.1 (2 at 2.96 Å, parallel), +0.19 (2 at 3.54 Å, opposed), +14.4 (1 at 4.18 Å, parallel), +0.10 (4 at 5.54 Å, opposed).", "All of one atom's couplings add up to: Hg +359, F2 +120 meV. In such a sum each counts as positive where it favours this order. The model fades them out between 7 and 14 Å, and each sum is of the faded ones, though the chief couplings are given whole. In the model, parallel spins lie 0.65 meV per spin above this order, with the structure held.", "In the model this order is stable against every small turn, so no spiral, canting or other order lies lower.", "In a classical Monte Carlo (UppASD) it is disordered even at a twenty-fifth of the 756 K of mean field, so no ordering temperature or magnons are given. Its couplings of over a twentieth of the strongest join the spins only into small groups. The Curie–Weiss temperature is +565 K for these classical spins.", "With the same couplings, quantum spins that all had one S would have mean-field and Curie–Weiss temperatures (S + 1)/S times as large as these classical ones. But the model's moments differ in size, and if the real spins do too, no such factor holds.", "The remaining notes are on the crystal's structure and ground state.", "In r²SCAN, a gap as narrow as this crystal's is often half the real one, or less."]}, "run_times": {"this_property": ["r²SCAN single point (16 atoms, 45 k-points, spin-polarised, light settings): 23 s on 4 vCPUs (Intel Xeon).", "r²SCAN single point with exchange couplings (16 atoms, 4×4×4 k-mesh, spin-polarised): 7.9 min on 16 vCPUs (Intel Xeon).", "UppASD, classical Heisenberg Monte Carlo temperature scan with the model's ground state and spin waves (10 spins and 1,404 couplings per cell, supercells of some thousands of spins): 6 s on 16 vCPUs (Intel Xeon).", "Together these used 2.2 vCPU-hours."]}}